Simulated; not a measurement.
{"property": "cleavage", "host": "LiNbO3", "host_structure": "LiNbO3-type", "plane": "(0 1 -1 1)", "series": ["The cleavage of LiNbO3-type LiNbO3", "The cleavage of LiNbO3-type crystals on (0 1 -1 1)"], "definition": "The work of separation is the energy to part the crystal at a cut, per unit area, and so is the sum of the two new faces' energies. The rigid one moves the two sides apart with no atom relaxed, and the traction is its slope with the opening. The cut is the one with the lowest relaxed work that was found in the plane's own cell, and the lowest work also counts any wider cell that was searched. Griffith's toughness is the stress intensity at which a sharp mode-I crack on this plane releases the lowest work, by anisotropic elasticity in plane strain. It is given as a range over the directions of the crack's front. It leaves out lattice trapping and plastic flow, so a ductile metal's real toughness is far higher. The z axis is the plane's normal, so a slab's upper face is (0 1 -1 1).", "method": "r²SCAN in VASP 6.6.1 (a patched build), on 90 atoms that are 12.7 Å thick, in a cell of 5.14 × 14.80 Å at 80°, with about 12.5 Å of vacuum once they're apart. The learned potential PET-MAD ranked 21 cuts of the plane's own cell, and searched the lowest for other forms, in 210 relaxations from shakes and bursts of heat. No wider cell was searched. r²SCAN then relaxed the starts that are listed, and every value and structure here is DFT's. No atom was added or removed, and a reconstruction of a longer period would be missed. Forms in which N or O pairs as in a molecule were left out, where there was any other. Proposed forms in which a layer peels off were left out, since in a metastable crystal they begin another phase. So were clean faces on which the search's heat or hard shakes had put an atom on another element's site, or sunk one metal below another, which takes diffusion. The slab's middle, with 23 of its atoms, was held as in the crystal. The rest was relaxed on 3 k-points, and the energy is on 7 k-points, with Gaussian smearing of 0.07 eV and, where its faces differ, a dipole correction. A relaxation had that only if the slab has a gap and its two vacuum levels differ by over 1 eV. The closed cell has the same points in the plane, and its cut was opened by lengthening its third vector, with fewer points along that as it opens. All values are from plane waves to 600 eV and the PAW datasets Li_sv_GW, Nb_sv_GW and O_GW_new. Stresses were corrected for the basis's Pulay stress. Moments, parallel on each face, were tried on the atoms that lose bonds, in the rigid cut and in any low slab with a gap under 0.6 eV. A magnetic state is given if it's over 4 meV lower, so where moments are just setting in, a traction can be too high by a few per cent of the peak. PBEsol and r²SCAN+rVV10 repeated the key energies, and the traction at r²SCAN's peak, as single points on its structures, strained to their own lattices, but for r²SCAN+rVV10, which is on r²SCAN's. HSE06 repeated the relaxed work on the unstrained structures and 3 k-points, with r²SCAN's change to the finer mesh added. The other functionals had the starting moments of r²SCAN's magnetic states, and tried no others. Bader's charges are from critic2. Neighbours are listed out to 2.29 Å, or to 1.22 times the nearest one's distance if that is more, and gaps are those on the k-mesh. There is no spin–orbit coupling, zero-point motion or temperature.", "known_errors": "On the cases calculated so far, the main method missed its check against published measurements, most of them taken from abstracts or at second hand: Griffith's toughness was off by 31% (0.18 MPa√m) at the median of 37 measured planes of brittle crystals, and too low in 25, and the order was right in 92% of the pairs whose measurements differ by over 30%. The plane of lowest toughness was one that is seen to cleave most readily in 36 of 47 crystals. In a sample of planes, a finer k-mesh or a thicker slab moved the work by under 1%, but by 3% where a face reconstructs deeply. Single points in a second code, our DFT code, on the same structures gave most works within 2%, and all within about 4%. With dispersion a slab still attracts its images: twice the vacuum raised such functionals' works by up to 0.013 J/m², which is 3% of a layered crystal's. A harder search of the wider cells was then added wherever a wider form competes, except in metallic elements, but such a plane may have a still lower one. The traction is that of the cut of the lowest rigid work, and on the learned potential another cut's peak is over 10% lower in 4% of planes.", "doubts": ["The cut's two faces differ, and charge or a field can pass between them through so thin a slab. The work may then depend on its thickness.", "Some of these results are doubtful; see the notes after them."], "rigid_work_of_separation_J_per_m2": {"r2SCAN": 4.31, "PBEsol": 4.07, "r2SCAN+rVV10": 4.68}, "relaxed_work_of_separation_J_per_m2": {"r2SCAN": 2.16, "PBEsol": 1.991, "r2SCAN+rVV10": 2.57, "HSE06": 1.853}, "agreement_on_the_lowest_work": "The methods span 0.717 J/m², or 33% of their mean size.", "peak_traction_GPa": {"r2SCAN": 28.9, "PBEsol": 27.9, "r2SCAN+rVV10": 30.1}, "agreement_on_the_traction": "The methods span 2.2 GPa, or 8% of their mean size.", "opening_at_the_peak_r2SCAN_ang": 0.53, "Griffith_toughness_r2SCAN_MPa_sqrt_m": [0.62, 0.63], "stiffness_along_the_normal_r2SCAN_GPa": 196, "cut": {"bonds_broken_in_the_cell": "2 Nb–O of 1.88 Å, 5 Li–O of 2.05 Å, 5 Nb–O of 2.13 Å, 8 Li–O of 2.24 Å", "outermost_atoms": "1 Li on the upper face and 1 O on the lower", "shape": "the sides interlock by 0.78 Å", "bonds_broken_per_nm2": 26.7, "rigid_work_per_broken_bond_r2SCAN_eV": 1.01}, "perfect_crystal_r2SCAN": {"space_group": "R3c (161)", "conventional_cell_to_which_the_indices_refer": {"a_ang": 5.136, "c_ang": 13.883, "gamma": 120.0}, "gap_eV": 4.0, "atoms": [{"element": "O", "neighbours_ang": "1 Nb at 1.879, 1 Li at 2.049, 1 Nb at 2.135, 1 Li at 2.238", "bader_charge_e": -1.25}, {"element": "Li", "neighbours_ang": "3 O at 2.049, 3 O at 2.238", "bader_charge_e": 0.9}, {"element": "Nb", "neighbours_ang": "3 O at 1.879, 3 O at 2.135", "bader_charge_e": 2.85}]}, "rigid_opening_r2SCAN": {"columns": ["opening_ang", "energy_J_per_m2", "traction_GPa", "gap_eV"], "rows": ["0 | 0.0 | 0.03 | 4.02", "0.15 | 0.134 | 16.6 | 3.83", "0.3 | 0.455 | 25.2 | 3.33", "0.45 | 0.862 | 28.5 | 2.81", "0.53 | 1.092 | 28.9 | 2.56", "0.6 | 1.294 | 28.7 | 2.36", "0.8 | 1.848 | 26.3 | 1.86", "1.05 | 2.451 | 21.8 | 1.4", "1.4 | 3.097 | 15.3 | 0.94", "1.9 | 3.676 | 8.48 | 0.53", "2.6 | 4.065 | 3.32 | 0.24", "3.6 | 4.248 | 0.84 | 0.17", "apart | 4.308 | – | 0.15"]}, "starts_on_the_coarser_mesh_r2SCAN": [{"start": "the rigid cut", "work_J_per_m2": 2.16, "ended": "as the one given"}, {"start": "the rigid cut", "cut": {"bonds_broken_in_the_cell": "3 Nb–O of 1.88 Å, 5 Li–O of 2.05 Å, 4 Nb–O of 2.13 Å, 6 Li–O of 2.24 Å", "outermost_atoms": "1 Li on the upper face and 1 O on the lower", "shape": "the sides interlock by 0.08 Å"}, "work_J_per_m2": 2.42}, {"start": "the rigid cut", "cut": {"bonds_broken_in_the_cell": "3 Nb–O of 1.88 Å, 5 Li–O of 2.05 Å, 4 Nb–O of 2.13 Å, 8 Li–O of 2.24 Å", "outermost_atoms": "1 Li on the upper face and 1 O on the lower", "shape": "the sides interlock by 0.88 Å"}, "ended": "unconverged"}, {"start": "the potential's lowest", "cut": {"bonds_broken_in_the_cell": "3 Nb–O of 1.88 Å, 5 Li–O of 2.05 Å, 4 Nb–O of 2.13 Å, 6 Li–O of 2.24 Å", "outermost_atoms": "1 Li on the upper face and 1 O on the lower", "shape": "the sides interlock by 0.08 Å"}, "work_J_per_m2": 2.36}, {"start": "the potential's lowest", "cut": {"bonds_broken_in_the_cell": "3 Nb–O of 1.88 Å, 5 Li–O of 2.05 Å, 4 Nb–O of 2.13 Å, 8 Li–O of 2.24 Å", "outermost_atoms": "1 Li on the upper face and 1 O on the lower", "shape": "the sides interlock by 0.88 Å"}, "work_J_per_m2": 2.42}, {"start": "a shake of the best", "work_J_per_m2": 2.16}], "relaxed_slab_r2SCAN": {"slab_gap_eV": 2.93, "ionisation_energy_of_the_highest_filled_level_which_may_be_a_surface_state_eV": {"upper_face": 6.77, "lower_face": 7.31}, "outermost_atoms_of_the_upper_face": [{"element": "O", "depth_ang": 0.0, "moved_outwards_ang": 0.06, "moved_sideways_ang": 0.16, "neighbours_ang": "1 Nb at 1.765, 1 Li at 1.848", "bader_charge_e": -1.11}, {"element": "Li", "depth_ang": 0.02, "moved_outwards_ang": -0.14, "moved_sideways_ang": 0.29, "neighbours_ang": "1 O at 1.848, 1 O at 1.922, 1 O at 1.976", "bader_charge_e": 0.91}, {"element": "O", "depth_ang": 0.5, "moved_outwards_ang": 0.88, "moved_sideways_ang": 1.21, "neighbours_ang": "1 Nb at 1.771, 1 Li at 2.030", "bader_charge_e": -1.11}, {"element": "O", "depth_ang": 0.76, "moved_outwards_ang": 0.01, "moved_sideways_ang": 0.09, "neighbours_ang": "1 Nb at 1.818, 1 Li at 1.877, 1 Li at 1.922", "bader_charge_e": -1.23}, {"element": "O", "depth_ang": 0.8, "moved_outwards_ang": 0.2, "moved_sideways_ang": 0.06, "neighbours_ang": "1 Nb at 1.840, 1 Nb at 2.136", "bader_charge_e": -1.19}], "outermost_atoms_of_the_lower_face": [{"element": "O", "depth_ang": 0.0, "moved_outwards_ang": 0.98, "moved_sideways_ang": 1.32, "neighbours_ang": "1 Nb at 1.733", "bader_charge_e": -1.0}, {"element": "O", "depth_ang": 0.42, "moved_outwards_ang": 0.19, "moved_sideways_ang": 0.22, "neighbours_ang": "2 Nb at 1.939", "bader_charge_e": -1.17}, {"element": "Nb", "depth_ang": 1.03, "moved_outwards_ang": -0.13, "moved_sideways_ang": 0.51, "neighbours_ang": "1 O at 1.733, 1 O at 1.874, 1 O at 1.898, 1 O at 1.935", "bader_charge_e": 2.63}, {"element": "O", "depth_ang": 1.21, "moved_outwards_ang": 0.1, "moved_sideways_ang": 0.15, "neighbours_ang": "2 Nb at 1.935", "bader_charge_e": -1.15}, {"element": "O", "depth_ang": 1.64, "moved_outwards_ang": 0.05, "moved_sideways_ang": 0.11, "neighbours_ang": "1 Nb at 1.898, 1 Nb at 2.012, 1 Li at 2.188", "bader_charge_e": -1.24}], "structure": {"cell_ang": [[5.136, 0.0, 0.0], [2.568, 14.578, 0.0], [0.0, 0.0, 26.0]], "atoms_ang": ["O 0.700 0.459 7.787", "O -1.764 10.397 6.062", "Li -0.010 15.148 7.516", "Nb -0.300 11.503 6.676", "O 0.335 12.743 5.646", "O -0.795 12.279 8.309", "O -1.140 7.787 6.856", "Li 0.056 -1.338 8.527", "Nb 0.063 -5.489 7.294", "O 0.984 10.245 7.283", "O 0.690 -4.999 8.939", "O -1.457 5.132 7.551", "Li 0.058 10.364 9.262", "Nb -0.175 6.526 7.960", "O 1.432 7.615 7.673", "O -0.719 7.008 9.641", "O -1.411 2.400 8.197", "Li -0.024 -6.856 10.001", "Nb 0.079 -10.614 8.697", "O 1.069 5.065 8.453", "O 0.746 -10.180 10.333", "O -1.601 -0.201 9.023", "Li 0.075 4.977 10.618", "Nb -0.076 1.358 9.177", "O 1.366 2.600 9.369", "O -0.650 1.682 11.065", "O -1.007 -2.812 9.765", "Li 0.025 -12.287 11.347", "Nb -0.057 -15.906 10.104", "O 0.912 -0.413 10.211", "O 0.653 -15.569 11.797", "O -1.541 -5.469 10.464", "Li 0.000 -0.284 11.975", "Nb -0.011 -3.981 10.800", "O 1.665 -3.152 10.860", "O -0.653 -3.646 12.503", "O -1.034 -8.103 11.148", "Li 0.000 -17.518 12.681", "Nb 0.000 -21.249 11.485", "O 0.918 -5.775 11.564", "O 0.653 -20.881 13.209", "O -1.571 -10.742 11.898", "Li 0.000 -5.596 13.387", "Nb 0.000 -9.326 12.191", "O 1.651 -8.431 12.270", "O -0.653 -8.958 13.915", "O -0.997 -13.398 12.604", "Li 0.000 -22.830 14.093", "Nb 0.000 -26.561 12.897", "O 0.918 -11.087 12.976", "O 0.653 -26.192 14.621", "O -1.571 -16.054 13.310", "Li 0.010 -10.901 14.825", "Nb 0.000 -14.638 13.603", "O 1.651 -13.743 13.682", "O -0.660 -14.300 15.315", "O -0.997 -18.710 14.016", "Li -0.009 -28.161 15.557", "Nb 0.000 -31.872 14.309", "O 0.918 -16.399 14.388", "O 0.676 -31.564 16.009", "O -1.557 -21.365 14.701", "Li 0.012 -16.098 16.209", "Nb -0.032 -20.011 14.965", "O 1.598 -19.066 15.073", "O -0.839 -19.570 16.700", "O -0.989 -23.995 15.438", "Li -0.078 -33.232 16.747", "Nb 0.016 -37.176 15.829", "O 0.922 -21.621 15.892", "O 0.689 -36.863 17.469", "O -1.587 -26.654 16.153", "Li -0.165 -21.450 17.760", "Nb 0.000 -25.253 16.463", "O 1.685 -24.310 16.544", "O -0.605 -24.945 18.152", "O -1.035 -29.348 16.903", "Li 0.306 -38.655 18.146", "Nb -0.003 -42.481 17.181", "O 0.869 -27.015 17.217", "O 0.560 -42.109 18.869", "O -1.467 -32.049 17.580", "Li -0.309 -26.736 18.792", "Nb -0.055 -30.527 18.068", "O 1.636 -29.658 18.012", "O -0.730 -30.057 19.630", "O -2.209 -34.628 19.133", "Li 0.170 -43.841 19.605", "Nb -0.212 -47.781 18.250", "O 0.859 -32.303 18.825"]}}, "notes_on_the_results": {"doubts": ["A trial of moments didn't converge, so a lower magnetic state may have been missed.", "One of the structures that were tried didn't converge, or ran out of time, so a lower one may have been missed.", "The clean slab's relaxation reaches its held middle, whose bonds changed by up to 5.3% and whose forces reach 2.1 eV/Å. So a thicker slab may give a lower work."]}, "run_times": ["r²SCAN relaxation of the crystal, in VASP (10 atoms): 653 s on 32 vCPUs (AMD EPYC).", "a search of cuts and their faces on the learned potential PET-MAD (90 atoms): 2,354 s on 16 vCPUs (AMD EPYC).", "r²SCAN relaxation of a slab, in VASP, 5 runs (90 atoms): 3,728 to 30,031 s each on 32 vCPUs (AMD EPYC, Intel Xeon).", "r²SCAN relaxation of a slab, from a shake, in VASP (90 atoms): 6,234 s on 32 vCPUs (AMD EPYC).", "r²SCAN single point of a slab, in VASP, 6 runs (90 atoms): 1,031 to 28,828 s each on 32 vCPUs (AMD EPYC, Intel Xeon).", "r²SCAN single point of the closed cell, in VASP, 2 runs (90 atoms): 419 to 1,542 s each on 32 vCPUs (AMD EPYC).", "r²SCAN single point of a partly opened cut, in VASP, 11 runs (90 atoms): 560 to 2,249 s each on 32 vCPUs (AMD EPYC, Intel Xeon).", "PBEsol relaxation of the crystal, in VASP (10 atoms): 86 s on 32 vCPUs (AMD EPYC).", "PBEsol single point of the closed cell, in VASP (90 atoms): 1,166 s on 32 vCPUs (AMD EPYC).", "PBEsol single point of a slab, in VASP, 2 runs (90 atoms): 1,839 to 4,653 s each on 32 vCPUs (Intel Xeon).", "PBEsol single point of a partly opened cut, in VASP (90 atoms): 527 s on 32 vCPUs (Intel Xeon).", "r²SCAN+rVV10 single point of the closed cell, in VASP (90 atoms): 821 s on 32 vCPUs (AMD EPYC).", "r²SCAN+rVV10 single point of a slab, in VASP, 2 runs (90 atoms): 2,017 to 2,999 s each on 32 vCPUs (AMD EPYC, Intel Xeon).", "r²SCAN+rVV10 single point of a partly opened cut, in VASP (90 atoms): 863 s on 32 vCPUs (Intel Xeon).", "HSE06 single point of the closed cell, in VASP (90 atoms): 4,802 s on 32 vCPUs (AMD EPYC).", "HSE06 single point of a slab, in VASP (90 atoms): 9,455 s on 32 vCPUs (Intel Xeon).", "r²SCAN phonons and stiffness of the unstrained crystal, in VASP (20 atoms): 1,820 s on 32 vCPUs (AMD EPYC)."]}